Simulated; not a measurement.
{"material": "amorphous La₆₅Si₃₅ oxide", "family": "silicate, aluminate and oxynitride glasses", "design": {"Al": 0, "Mg": 0, "Sr": 0, "La": 65, "Y": 0, "Sc": 0, "Ta": 0, "Ti": 0, "nitrogen": 0}, "nominal_atomic_percent": {"La": 24.3, "Si": 13.08, "O": 62.62}, "method": "One small cell of this glass, which a learned potential quenched from the melt. r²SCAN in the DFT code relaxed the atoms without spin, in a cell whose volume the potential had set, and HSE06 was run on the result. A gap lies between a cell's highest filled and lowest empty levels at Γ, so tail and defect states count. The formation energy is from the elements' crystals and O₂ and N₂ molecules, with no correction. The quench is many orders of magnitude faster than any real melt's, and the glass has no hydrogen or pores, so a deposited film may be denser or lighter. This composition may crystallise or unmix when it is really melted.", "check_against_measurements": "None of these values has been checked against measurements.", "atoms_in_the_cell": {"La": 20, "O": 52, "Si": 11}, "shows_crystalline_order": false, "formation_energy_ev_per_atom": -3.468, "r2scan_gap_ev": 4.384, "hse06_gap_ev": 5.466, "relaxation": {"converged": true, "steps": 8, "energy_change_ev": -0.145, "largest_force_left_ev_per_angstrom": 0.015}, "structure_from_the_learned_potential": {"cubic_cell_side_angstrom": 10.824, "positions_angstrom": {"La": [[0.3, 0.547, 6.368], [7.692, 2.135, 7.681], [2.965, 2.669, 1.17], [7.867, 9.102, 5.968], [6.537, 0.847, 0.292], [1.146, 5.465, 3.103], [8.925, 3.866, 0.012], [2.625, 7.537, 0.079], [10.642, 10.465, 0.762], [3.313, 7.814, 6.963], [5.242, 4.729, 9.77], [6.727, 8.032, 9.992], [9.975, 6.395, 7.726], [8.844, 2.171, 3.31], [6.329, 5.565, 6.54], [3.447, 9.525, 2.948], [8.405, 6.484, 3.346], [2.956, 0.082, 9.463], [2.587, 4.053, 6.911], [4.852, 1.522, 5.173]], "O": [[5.04, 3.831, 1.359], [5.692, 10.514, 9.179], [10.805, 7.351, 3.896], [0.058, 8.055, 0.563], [1.413, 3.147, 2.995], [8.825, 8.439, 8.324], [5.501, 10.384, 3.921], [0.322, 4.403, 6.489], [0.072, 10.14, 9.162], [9.615, 4.416, 4.306], [3.34, 6.961, 2.765], [2.999, 3.772, 9.558], [7.589, 4.339, 2.116], [6.889, 5.966, 8.742], [8.46, 10.253, 10.182], [6.97, 2.892, 9.86], [2.261, 9.731, 0.983], [3.017, 1.108, 3.175], [4.268, 1.176, 0.203], [5.584, 5.382, 3.471], [9.447, 1.994, 1.226], [5.654, 3.165, 6.666], [9.679, 2.093, 9.123], [9.613, 6.074, 9.981], [8.964, 0.025, 7.489], [10.261, 9.301, 5.606], [3.934, 10.602, 7.113], [10.058, 5.717, 1.664], [1.597, 6.021, 9.012], [8.175, 6.846, 5.736], [1.147, 1.427, 10.656], [6.177, 2.717, 3.556], [1.4, 1.873, 8.111], [0.449, 3.79, 9.838], [1.983, 9.072, 4.816], [3.06, 8.714, 9.036], [8.586, 4.353, 6.91], [0.345, 0.936, 3.921], [4.866, 6.818, 10.607], [4.768, 7.221, 5.055], [2.26, 2.103, 5.412], [7.667, 0.265, 2.479], [9.512, 2.251, 5.797], [0.971, 7.29, 6.392], [7.52, 8.707, 3.616], [5.819, 8.63, 7.381], [8.268, 7.461, 0.97], [3.138, 5.125, 4.625], [6.417, 0.287, 6.621], [5.846, 9.481, 1.49], [1.994, 5.114, 0.725], [4.161, 5.668, 7.548]], "Si": [[1.754, 4.759, 9.975], [0.587, 8.253, 5.112], [5.445, 10.21, 7.599], [9.317, 9.937, 8.81], [9.75, 3.885, 5.849], [0.432, 2.189, 9.381], [6.062, 4.033, 2.603], [4.184, 6.196, 3.952], [6.662, 9.859, 2.863], [9.75, 6.907, 0.55], [1.708, 1.818, 3.89]]}}, "structure_relaxed_by_dft": {"cubic_cell_side_angstrom": 10.824, "positions_angstrom": {"La": [[0.288, 0.549, 6.382], [7.655, 2.113, 7.719], [2.984, 2.671, 1.193], [7.853, 9.09, 5.951], [6.588, 0.841, 0.318], [1.186, 5.495, 3.086], [8.95, 3.845, 0.007], [2.644, 7.542, 0.074], [10.659, 10.42, 0.71], [3.305, 7.862, 6.966], [5.256, 4.726, 9.781], [6.723, 8.004, 9.976], [9.952, 6.388, 7.71], [8.817, 2.177, 3.317], [6.294, 5.55, 6.517], [3.414, 9.528, 2.944], [8.402, 6.474, 3.334], [3.021, 0.114, 9.483], [2.628, 4.074, 6.908], [4.807, 1.532, 5.167]], "O": [[5.017, 3.849, 1.408], [5.712, 10.712, 9.094], [10.815, 7.341, 3.914], [0.118, 7.995, 0.58], [1.422, 3.172, 3.027], [8.827, 8.427, 8.304], [5.44, 10.343, 3.903], [0.314, 4.41, 6.432], [0.079, 10.109, 9.102], [9.492, 4.386, 4.341], [3.345, 6.951, 2.772], [3.015, 3.776, 9.541], [7.578, 4.302, 2.081], [6.885, 5.968, 8.734], [8.498, 10.237, 10.174], [7.005, 2.883, 9.873], [2.241, 9.758, 0.936], [2.986, 1.114, 3.173], [4.308, 1.16, 0.275], [5.638, 5.419, 3.488], [9.388, 1.95, 1.225], [5.523, 3.16, 6.726], [9.706, 2.068, 9.122], [9.642, 6.063, 9.978], [8.935, 0.015, 7.487], [10.242, 9.326, 5.578], [3.92, 10.595, 7.082], [10.068, 5.684, 1.667], [1.647, 6.037, 9.007], [8.195, 6.848, 5.759], [1.163, 1.437, 10.65], [6.169, 2.766, 3.617], [1.425, 1.851, 8.105], [0.467, 3.8, 9.789], [1.959, 9.085, 4.815], [3.15, 8.742, 9.077], [8.576, 4.331, 6.953], [0.334, 0.954, 3.93], [4.896, 6.786, 10.62], [4.756, 7.227, 5.074], [2.248, 2.086, 5.423], [7.626, 0.244, 2.548], [9.494, 2.233, 5.83], [0.958, 7.337, 6.425], [7.457, 8.647, 3.605], [5.838, 8.689, 7.423], [8.315, 7.456, 0.966], [3.186, 5.097, 4.615], [6.401, 0.319, 6.542], [5.845, 9.466, 1.469], [2.001, 5.12, 0.711], [4.153, 5.688, 7.517]], "Si": [[1.776, 4.762, 9.964], [0.569, 8.265, 5.125], [5.446, 10.265, 7.558], [9.318, 9.915, 8.785], [9.72, 3.867, 5.869], [0.46, 2.189, 9.364], [6.06, 4.045, 2.619], [4.206, 6.203, 3.959], [6.62, 9.821, 2.864], [9.781, 6.879, 0.549], [1.693, 1.83, 3.899]]}}, "run_times": ["a learned potential's quench at 7 K/ps in LAMMPS, 4 melts to a run, 4 runs (396 to 404 atoms): 2,535 to 3,353 s each on 4 vCPUs (AMD EPYC, Intel Xeon).", "a learned potential's quench of 6 small cells in LAMMPS (83 atoms): 153 s on 4 vCPUs (AMD EPYC).", "r²SCAN relaxation, 6 runs (80 to 83 atoms): 34 to 58 s each on 16 vCPUs (AMD EPYC, Intel Xeon).", "r²SCAN single point, 6 runs (80 to 83 atoms): 6 to 9 s each on 16 vCPUs (AMD EPYC).", "HSE06 single point, 6 runs (80 to 83 atoms): 17 to 57 s each on 16 vCPUs (AMD EPYC, Intel Xeon)."]}